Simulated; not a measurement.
{"subject": "Segregation of Cu to the Σ3 (112)[1-10] symmetric tilt boundary of Ir (fcc)", "series": ["Guests at the Σ3 (112)[1-10] symmetric tilt boundary of Ir (fcc), in which the guest changes", "Cu at the grain boundaries of Ir (fcc), in which the boundary changes", "Cu at the Σ3 (112)[1-10] symmetric tilt boundary of fcc metals, in which the host changes"], "method": "Plane-wave PAW r²SCAN, at a cutoff of 570 eV, with no spin–orbit coupling, zero-point energy or entropy. The periodic cell has 128 sites and one guest for every 0.72 nm² of the boundary, 8.6 Å from its images. Its size is fixed, and its second boundary, whose atoms are held, is 12.8 Å away. The learned potential PET-MAD proposed forms at the boundary from 20 starts. r²SCAN relaxed 5 of those forms, mostly the likeliest to be lowest. The perfect crystal, in a cell of 108 sites, was searched likewise. The starts had the guest both on sites and in holes, and an atom that it replaces goes to the perfect crystal. A guest beside a vacancy wasn't tried, and a large one may lie lower there. Relaxations ran to 0.015 eV/Å, looser than the program's default, on 5 k-points with a Gaussian smearing of 0.25 eV. Each energy is a single point on 31 k-points, at a smearing of 0.15 eV, with a search for lower electronic states, extrapolated to no smearing. In those the program solves a few k-points and interpolates to the rest, which isn't its default, and the search's trials take a coarser mesh. The other cells' meshes are about as dense. The other methods are such single points on r²SCAN's lowest structures, scaled to their own volume of Ir: PBEsol (360 eV, lengths × 0.9959) and RPBE (360 eV, lengths × 1.011). Neighbours are an element's atoms up to 1.25 times as far as its nearest. A segregation energy is a form's energy less that of the guest's lowest form in the perfect crystal, so a negative one means that the boundary binds it. Whether the guest would dissolve or precipitate isn't tested.", "known_errors": "In our tests on 14 cases in metals, twice the area moved the lowest segregation energy by 0.04 eV on average (6% of the mean size, and at most 0.20 eV), and the change in the work of separation by 0.05 eV on average (5% of the mean size, and at most 0.39 eV). Harder searches on other potentials found a form over 0.05 eV lower, in the bulk or at the boundary, in none of 40 random cases, and on the faces in 1 of 40.", "lab_check": "This sort missed its lab check, of segregation energies in metals. Differences between guests' enthalpies in one metal were off by 0.43 eV, or 139% of their measured size. The median of three of our higher-energy boundaries stood for a polycrystal. Ours is the lowest site's energy at 0 K, while a measurement is made hot, and averages over many sites.", "clean_boundary": {"method": "r²SCAN", "crystal": "fcc", "sigma": 3, "disorientation_deg": 60.0, "energy_J_m2": 0.97, "excess_volume_A": 0.23, "work_of_separation_J_m2": 4.98, "roomiest_hole_radius_A": 2.07, "roomiest_hole_radius_in_the_bulk_A": 1.92, "repeat_in_coincidence_cells": 1, "found_by": "A search of 2,336 trials on interatomic potentials, ranked by the learned PET-MAD, varied the grains' slide, the boundary's number of atoms and its repeat, at the crystal's composition. r²SCAN relaxed the lowest candidates, and this is the lowest of those that ended soundly, or the simplest that ties with it."}, "in_the_perfect_crystal": [{"form": "in place of Ir", "r²SCAN": {"site_without_the_guest": {"neighbours": "12 Ir at a mean 2.72 Å", "Voronoi_volume_A3": 14.2}, "guest_to_neighbours_A": {"Ir": [2.71, 2.71, 2.71, 2.71, 2.71, 2.72, 2.72, 2.72, 2.72, 2.72, 2.72, 2.72]}, "guest_Voronoi_volume_A3": 14.2, "largest_move_of_the_host_A": 0.02, "guest_Bader_charge_e": 0.39}}], "at_the_boundary": [{"form": "in place of Ir, 3.7 Å from the plane", "such_places_per_nm2": 11.05, "r²SCAN": {"site_without_the_guest": {"neighbours": "12 Ir at a mean 2.72 Å", "Voronoi_volume_A3": 14.2}, "guest_to_neighbours_A": {"Ir": [2.67, 2.68, 2.68, 2.69, 2.69, 2.69, 2.69, 2.74, 2.74, 2.74, 2.74, 2.82]}, "guest_Voronoi_volume_A3": 14.1, "largest_move_of_the_host_A": 0.04, "guest_Bader_charge_e": 0.39, "segregation_energy_eV": -0.22}}, {"form": "in place of Ir, 1.4 Å from the plane", "such_places_per_nm2": 11.05, "r²SCAN": {"site_without_the_guest": {"neighbours": "11 Ir at a mean 2.68 Å", "Voronoi_volume_A3": 14.3}, "guest_to_neighbours_A": {"Ir": [2.6, 2.6, 2.67, 2.67, 2.67, 2.67, 2.68, 2.68, 2.69, 2.75, 2.75]}, "guest_Voronoi_volume_A3": 14.2, "largest_move_of_the_host_A": 0.04, "guest_Bader_charge_e": 0.35, "segregation_energy_eV": -0.1}}, {"form": "in place of Ir, 2.0 Å from the plane (the roomiest site)", "such_places_per_nm2": 11.05, "r²SCAN": {"site_without_the_guest": {"neighbours": "11 Ir at a mean 2.73 Å", "Voronoi_volume_A3": 15.3}, "guest_to_neighbours_A": {"Ir": [2.67, 2.69, 2.69, 2.72, 2.72, 2.72, 2.72, 2.74, 2.79, 2.79, 2.83]}, "guest_Voronoi_volume_A3": 15.4, "largest_move_of_the_host_A": 0.03, "guest_Bader_charge_e": 0.38, "segregation_energy_eV": -0.09}}, {"form": "in place of Ir, 0.5 Å from the plane", "such_places_per_nm2": 11.05, "r²SCAN": {"site_without_the_guest": {"neighbours": "10 Ir at a mean 2.69 Å", "Voronoi_volume_A3": 15.2}, "guest_to_neighbours_A": {"Ir": [2.59, 2.59, 2.68, 2.68, 2.69, 2.69, 2.73, 2.73, 2.74, 2.81]}, "guest_Voronoi_volume_A3": 15.3, "largest_move_of_the_host_A": 0.05, "guest_Bader_charge_e": 0.37, "segregation_energy_eV": -0.05}}, {"form": "in place of Ir, 2.8 Å from the plane (the tightest site)", "such_places_per_nm2": 11.05, "r²SCAN": {"site_without_the_guest": {"neighbours": "12 Ir at a mean 2.71 Å", "Voronoi_volume_A3": 14.1}, "guest_to_neighbours_A": {"Ir": [2.66, 2.66, 2.68, 2.68, 2.7, 2.7, 2.73, 2.73, 2.73, 2.73, 2.73, 2.74]}, "guest_Voronoi_volume_A3": 14.0, "largest_move_of_the_host_A": 0.05, "guest_Bader_charge_e": 0.38, "segregation_energy_eV": 0.11}}], "lowest_form": {"segregation_energy_eV": {"r²SCAN": -0.22, "PBEsol": -0.2, "RPBE": -0.19}, "agreement": "The methods agree on the sign. In r²SCAN, PBEsol and RPBE the boundary binds the guest. They span 0.03 eV, or 14% of the largest."}, "cohesion": {"method": "The cell is parted at the weakest cut that was found for the clean boundary (others may be as weak) by 13 Å of vacuum, with a dipole correction, and relaxed. The change in the work of separation is the guest's energy on the faces less that in its lowest form at the boundary (Rice and Wang's measure), so a positive one strengthens it and a negative one embrittles it. This is ideal brittle parting, with no plasticity, and it matters only as far as the guest gathers there. r²SCAN relaxed 4 of the potential's forms on the faces.", "lab_check": "This sort passed its lab check, of the sign of a guest's effect on cohesion in metals. Most of those measurements are loose, and the size of the change is unchecked.", "with_the_guest_in_its_lowest_form_on_or_just_under_either_face": {"form": "added, 0.7 Å beyond the outermost plane of a face", "r²SCAN": {"guest_to_neighbours_A": {"Ir": [2.52, 2.52, 2.61, 2.61, 2.74]}, "largest_move_of_the_host_A": 0.05, "guest_Bader_charge_e": 0.29, "change_in_work_function_eV": -0.2, "segregation_energy_eV": -0.89}, "change_in_work_of_separation_eV_per_guest": {"r²SCAN": -0.67, "PBEsol": -0.76, "RPBE": -0.72}, "at_this_coverage": {"r²SCAN": {"J_m2": -0.15, "percent_of_the_clean_work": -3.0}}, "agreement": "The methods agree on the sign. In r²SCAN, PBEsol and RPBE it lowers the work of separation of the boundary. They span 0.09 eV, or 12% of the largest."}, "with_the_guest_left_where_that_cut_finds_it": "That cut misses the guest, which stays 3.1 Å under a face."}, "structure": {"about": "The lowest form at the boundary, relaxed in r²SCAN, in Å, from the guest outwards. The boundary is normal to z.", "cell": [[5.438, 6.66, 0.0], [-5.438, 6.66, 0.0], [0.0, 0.0, 25.569]], "atoms": "Cu 0.00 0.00 0.00; Ir 1.35 0.02 2.31; Ir -1.35 0.02 2.31; Ir 0.00 -2.22 -1.50; Ir 1.37 -0.02 -2.32; Ir -1.37 -0.02 -2.32; Ir 1.36 2.22 -0.68; Ir -1.36 2.22 -0.68; Ir -2.74 0.01 0.01; Ir 2.74 0.01 0.01; Ir 1.36 -2.22 0.86; Ir -1.36 -2.22 0.86; Ir 0.00 2.25 1.70; Ir 0.00 2.21 -3.02; Ir 2.71 -2.22 -1.50; Ir -2.71 -2.22 -1.50; Ir 0.00 -2.15 3.16; Ir 2.72 2.25 1.69; Ir -2.72 2.25 1.69; Ir 0.00 1.17 4.23; Ir -2.72 2.22 -3.03; Ir 2.72 2.22 -3.03; Ir -1.36 -2.22 -3.86; Ir 1.36 -2.22 -3.86; Ir 0.00 -0.01 -4.67; Ir 0.00 4.43 -1.50; Ir 1.36 -4.43 -0.69; Ir -1.36 -4.43 -0.69; Ir 4.08 -0.01 -2.33; Ir -4.08 -0.01 -2.33; Ir 2.72 -2.16 3.16; Ir 4.07 0.00 2.34; Ir -2.72 -2.16 3.16; Ir -4.08 0.00 2.34; Ir 1.36 4.44 0.87; Ir -1.36 4.44 0.87; Ir 0.00 -4.41 1.69; Ir 2.71 1.16 4.24; Ir -2.72 1.16 4.24; Ir 0.00 -4.43 -3.04; Ir -2.72 -0.01 -4.67; Ir 2.72 -0.01 -4.67; Ir 0.00 4.50 3.16; Ir 0.00 -1.09 5.71; Ir -1.36 2.20 -5.37; Ir 1.36 2.20 -5.37; Ir -1.36 4.44 -3.85; Ir 1.36 4.44 -3.85; Ir 1.36 -3.33 5.07; Ir -1.36 -3.33 5.07; Ir 1.36 3.33 5.08; Ir -1.36 3.33 5.08; Ir 2.72 -1.09 5.72; Ir -2.72 -1.09 5.72; Ir 0.00 -2.22 -6.23; Ir 0.00 -6.65 0.01; Ir 1.36 1.11 6.54; Ir -1.36 1.11 6.54; Ir 0.00 -5.49 4.24; Ir -1.36 -4.45 -5.38; Ir 1.36 -4.45 -5.38; Ir -2.72 -2.23 -6.23; Ir 2.72 -2.23 -6.23; Ir -1.36 -0.03 -7.06; Ir 1.36 -0.03 -7.06; Ir 0.00 4.43 -6.23; Ir 4.08 1.11 6.54; Ir -4.08 1.11 6.54; Ir 0.00 5.57 5.71; Ir 0.00 2.21 -7.70; Ir 0.00 -3.33 7.40; Ir 0.00 3.33 7.40; Ir 0.00 6.66 -4.67; Ir -4.07 -0.03 -7.05; Ir 4.08 -0.03 -7.05; Ir 1.36 -1.11 8.10; Ir -1.36 -1.11 8.10; Ir -2.72 2.21 -7.70; Ir 2.72 2.21 -7.70; Ir -2.72 -3.32 7.40; Ir 2.72 -3.32 7.40; Ir 0.00 -4.45 -7.70; Ir -1.36 -2.28 -8.53; Ir 1.36 -2.28 -8.53; Ir 0.00 1.10 8.92; Ir 4.08 -1.11 8.10; Ir -4.08 -1.11 8.10; Ir -2.72 1.10 8.92; Ir 2.72 1.10 8.92; Ir -1.36 4.38 -8.53; Ir 1.36 4.38 -8.53; Ir -1.36 1.05 -9.61; Ir 1.36 1.05 -9.61; Ir -1.36 3.32 9.74; Ir 1.36 3.32 9.74; Ir 1.36 -3.34 9.74; Ir -1.36 -3.34 9.74; Ir -4.08 1.05 -9.61; Ir 4.08 1.05 -9.61; Ir 0.00 -1.12 -10.45; Ir 0.00 -5.56 8.92; Ir 0.00 -1.11 10.45; Ir -2.72 -1.12 -10.45; Ir 2.72 -1.12 -10.45; Ir -2.72 -1.11 10.46; Ir 2.72 -1.11 10.46; Ir -1.36 1.11 11.27; Ir 1.36 1.11 11.27; Ir -1.36 3.30 -11.09; Ir 1.36 3.30 -11.09; Ir 1.36 -3.36 -11.09; Ir -1.36 -3.36 -11.09; Ir 0.00 5.54 -10.45; Ir 0.00 5.55 10.45; Ir 0.00 1.10 -11.92; Ir 4.08 1.11 11.27; Ir -4.08 1.11 11.27; Ir -2.72 1.10 -11.92; Ir 2.72 1.10 -11.92; Ir 0.00 3.32 12.09; Ir 0.00 -3.34 12.09; Ir -2.72 3.32 12.09; Ir 2.72 3.32 12.09; Ir -1.36 -1.13 -12.77; Ir 1.36 -1.13 -12.77; Ir 0.00 -5.56 -11.92; Ir -4.08 -1.13 -12.77; Ir 4.08 -1.13 -12.77"}, "run_times": ["relaxations with the learned potential PET-MAD, which propose the guest's sites, 3 runs (108 to 128 atoms): 109 to 158 s each on 16 vCPUs (AMD EPYC, Intel Xeon).", "r²SCAN relaxation, 3 runs (108 to 109 atoms): 135 to 273 s each on 8 vCPUs (AMD EPYC).", "r²SCAN single point, with a search for lower electronic states, in the DFT code, 6 runs (108 to 128 atoms): 302 to 3,604 s each on 16 vCPUs (AMD EPYC, Intel Xeon).", "r²SCAN single point, with a search for lower electronic states, in the DFT code, 3 runs (108 to 128 atoms): 42 to 75 s each on one H200.", "PBEsol stresses of the perfect crystal, for its lattice, in the DFT code (1 atoms): 5 s on 16 vCPUs (AMD EPYC).", "PBEsol single point, with a search for lower electronic states, in the DFT code, 2 runs (108 atoms): 196 to 259 s each on 8 vCPUs (AMD EPYC).", "RPBE stresses of the perfect crystal, for its lattice, in the DFT code (1 atoms): 5 s on 16 vCPUs (AMD EPYC).", "RPBE single point, with a search for lower electronic states, in the DFT code, 2 runs (108 atoms): 175 to 384 s each on 8 vCPUs (AMD EPYC).", "r²SCAN relaxation (128 atoms): 15 s on one H200.", "r²SCAN relaxation, 12 runs (128 to 129 atoms): 298 to 573 s each on 16 vCPUs (AMD EPYC, Intel Xeon, Intel Xeon 6975P-C, Intel Xeon Platinum 8488C).", "PBEsol single point, with a search for lower electronic states, in the DFT code, 3 runs (128 atoms): 487 to 1,622 s each on 16 vCPUs (Intel Xeon).", "RPBE single point, with a search for lower electronic states, in the DFT code, 3 runs (128 atoms): 588 to 2,118 s each on 16 vCPUs (AMD EPYC, Intel Xeon).", "r²SCAN single point, with a search for lower electronic states, in the DFT code, in which at least one calculation stopped for want of memory, 3 runs: 141 to 399 s each on 16 vCPUs (AMD EPYC, Intel Xeon).", "r²SCAN single point, with a search for lower electronic states, in the DFT code, 3 runs (128 to 129 atoms): 1,186 to 3,486 s each on 32 vCPUs (AMD EPYC 9755, Intel Xeon).", "PBEsol single point, with a search for lower electronic states, in the DFT code, 2 runs (128 to 129 atoms): 33 to 43 s each on one H100.", "RPBE single point, with a search for lower electronic states, in the DFT code, 2 runs (128 to 129 atoms): 32 to 39 s each on one H100."]}